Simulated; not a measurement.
{"material": "Imm2 Cu₂SnTe₃(010) on Fd-3m Lu₂Sn₂O₇(110)", "family": "metals on semiconductors and insulators", "design": {"substrate": "Lu2Sn2O7", "film": "Cu2SnTe3", "fit": 1}, "method": "One abrupt interface between two stoichiometric slabs in vacuum, at 0 K, with the film strained to the substrate. Indices are on the axes of each space group's standard setting. Each crystal was relaxed beforehand in r²SCAN+rVV10 in VASP. The learned potential PET-MAD ranked its faces and endings, and with D3 chose the arrangement, and but for magnetic metals and some other magnets set the film's thinning and inner displacements and each slab's far face, which DFT holds as they are. r²SCAN+rVV10 in our DFT code (PAW, 480 eV, dipole correction) relaxed up to 6 Å on each side of the interface, and the same atoms of each slab alone, for up to three pairs of endings. The values are those of the pair with the highest work of separation less the cost of its two cuts, which is the potential's less what the bare slabs gain in DFT. Band edges are those of the unstrained bulk crystals in HSE06, plus any spin–orbit shift from r²SCAN in VASP, lined up by the atoms' potentials in each slab's middle, and followed to the interface along any field there.", "check_against_measurements": {"summary": "The barriers were compared with published measurements on 249 pairs, whatever face was measured and with a pair's two barriers related by its measured gap, and were 0.45 eV off for electrons and 0.53 for holes (root mean square), with the largest misses on wide gaps. Their differences between two substrates under one metal beat predicting none, though for electrons only narrowly without the gaps of over 5 eV, but those between two metals on one substrate didn't: they were 0.44 eV off against 0.38, though 70% of those measured at 0.2 eV or more had the right sign. The works were compared with those of 62 pairs, mostly from liquid drops on ceramics or glass and then raised by 28% (the median by which the solid metals' calculated surface energies exceed their liquids' measured surface tensions), and were 0.76 J/m² too high on average, most of all on nitrides, SiC and diamond, and their differences were worse than predicting none (1.04 against 0.54 J/m²). The dipole is unchecked. Where two metals' barriers were calculated to differ by 0.65 eV or more, the measured difference was typically a third of that, so a ranking of metals is the calculation's, and may not hold in real contacts. The 25 electron barriers that were calculated at 0.6 eV or less, with 1.5 eV or more for holes, were 0.5 eV too low on average. About a fifth of the library was added after this comparison: most of its magnets, ordered alloys and semimetals, every crystal of over 24 atoms, and those with Pr, Nd or a noble gas. Eleven electron barriers with those metals, seven of them Cr's, were then 0.77 eV off, or 0.43 without Cr on BN, which was 2.2 eV too low. Three more were stopped unfinished.", "properties": {"electron barrier": {"bar": "missed, with an error in a change of substrate of 0.63 eV, against a bar of 0.40 and 1.31 for predicting no change", "least_change_taken_as_resolved": "0.65 eV"}, "hole barrier": {"bar": "missed, with an error in a change of substrate of 0.80 eV, against a bar of 0.40 and 1.71 for predicting no change", "least_change_taken_as_resolved": "0.8 eV"}}, "failed": {"a barrier's change between two metals on one substrate": "an error of 0.44 eV, against a bar of 0.40 and 0.38 for predicting no change", "work of separation": "an error in a change of 1.04 J/m², against a bar of 0.45 and 0.54 for predicting no change"}}, "known_limit": "Against measurements of liquid metals on crystals with a gap, this method's works of separation did worse than predicting no change. They are those of ideal, clean faces, and can be many times the measured ones, above all on diamond, SiC and nitrides. Where our DFT code holds a lanthanide's 4f shell in the core, it uses pslibrary's PAW files with an added f projector. That projector was set by agreement with VASP, so a repeat in VASP isn't wholly independent.", "warnings": ["The 4f electrons of Lu are held in the core, as for a trivalent atom, by pslibrary's PAW files with an added f projector that was set by agreement with VASP.", "Nothing tests how far the two crystals would react in time, or whether this interface could be grown. Other faces, endings or oxygen contents can give very different values."], "caution": "Some of these results are doubtful; see the notes after them.", "substrate": {"formula": "Lu2Sn2O7", "space_group": "Fd-3m", "lattice_lengths_A": [10.24, 10.24, 10.24], "face": "(110)", "cells_in_the_ending": 1, "outer_planes_before_relaxing": "LuSnO₂, O₂ at 0.5 Å, Lu₂Sn₂O₆ at 2.0 Å (the cut goes through a plane of Lu₂Sn₂O₄, and leaves it partly filled, with LuSnO₂)", "on_the_relaxed_bare_face": "each element's outermost atom lies at a depth of 0.0 Å for O, 0.1 Å for Sn and 0.3 Å for Lu", "hse06_gap_eV": 4.45, "r2scan_rvv10_gap_without_spin_orbit_coupling_eV": 3.46, "spin_orbit_coupling_included": true, "bare_ionisation_energy_eV": 7.24, "bare_electron_affinity_eV": 2.79}, "film": {"formula": "Cu2SnTe3", "space_group": "Imm2", "lattice_lengths_A": [4.349, 12.919, 6.039], "face": "(010)", "cells_in_the_ending": 1, "outer_planes_before_relaxing": "CuTe, SnTe at 2.3 Å", "on_the_relaxed_bare_face": "each element's outermost atom lies at a depth of 0.0 Å for Te, 0.8 Å for Cu and 2.5 Å for Sn", "note": "The lattice lengths are the unstrained crystal's, and the bare levels the strained film's.", "bare_work_function_eV": 4.29}, "fit": "3 cells of Cu₂SnTe₃(010) on 1 of Lu₂Sn₂O₇(110), with [10-1] along [1-10], in 74.1 Å² and 146 atoms; the film is strained by −2.1% and −3.9% in the plane and +2.7% along its normal", "values": {"electron_barrier_eV": 1.44, "hole_barrier_eV": 3.01, "work_of_separation_J_per_m2": 0.43, "shortest_distance_across_A": 1.86, "interface_dipole_eV": 0.06}, "standard_errors": {}, "definitions": {"electron_barrier_eV": "The substrate's conduction edge less the Fermi level.", "hole_barrier_eV": "The Fermi level less the substrate's valence edge.", "work_of_separation_J_per_m2": "The energy to part the interface into two relaxed slabs, with the film still strained.", "shortest_distance_across_A": "The shortest distance between an atom of the substrate and one of the film.", "interface_dipole_eV": "How far joining raises the film's levels against the substrate's, from where a common vacuum level puts them."}, "search": ["the learned potential PET-MAD, with D3's dispersion, relaxed 32 placings, and has a work of separation of 0.44 J/m² for this one", "Lu₂Sn₂O₇ ends, before relaxing and in one cell of its face, in LuSnO₂, O₂ at 0.5 Å, Lu₂Sn₂O₆ at 2.0 Å (the cut goes through a plane of Lu₂Sn₂O₄, and leaves it partly filled, with LuSnO₂)", "Cu₂SnTe₃ ends, before relaxing and in one cell of its face, in CuTe, SnTe at 2.3 Å"], "other_endings": [], "bonding": "shortest distance across 1.86 Å (Cu–O, the film's atom first); contacts within 1.17 times their covalent radii and 0.7 Å of both atoms' shortest: Cu–O 1.3 per nm² at 1.86 Å, Cu–Sn 1.3 per nm² at 2.99 Å, Te–Sn 1.3 per nm² at 3.09 Å, Te–Lu 1.3 per nm² at 3.28 Å", "structure": {"cell_A": [[7.241, 0.0, 0.0], [0.0, 10.24, 0.0], [0.0, 0.0, 46.08]], "symbols": "O O Lu Sn O O Lu Lu Sn Sn O O O O O O O O O O Lu Lu Sn Sn O O O O Lu Lu Sn Sn O O O O O O O O O O Lu Lu Sn Sn O O O O Lu Lu Sn Sn O O O O O O O O O O Lu Lu Sn Sn O O O O Lu Lu Sn Sn O O O O O O O O O O Lu Lu Sn Sn O O O O Lu Lu Sn Sn O O O O O O O O Lu Sn O O Te Cu Sn Te Cu Te Te Cu Sn Te Cu Te Te Cu Sn Te Cu Te Te Cu Sn Te Cu Te Te Cu Sn Te Cu Te Te Cu Sn Te Cu Te", "substrate_atoms": 110, "positions_from_the_learned_potential_A": [[5.52, 7.59, 6.94], [1.72, 7.59, 6.94], [3.62, 8.93, 7.25], [7.24, 8.69, 7.14], [1.47, 10.15, 7.28], [5.76, 10.15, 7.28], [1.82, 6.45, 8.95], [5.42, 6.45, 8.95], [1.73, 1.21, 8.81], [5.51, 1.21, 8.81], [3.62, 7.94, 9.04], [7.24, 5.31, 9.0], [7.24, 2.2, 8.73], [3.62, 0.84, 8.29], [7.24, 8.06, 9.01], [3.62, 5.1, 8.79], [1.66, 0.01, 10.44], [2.06, 2.61, 10.25], [5.17, 2.61, 10.25], [5.58, 0.01, 10.43], [7.24, 3.9, 10.56], [3.62, 8.85, 10.95], [0.0, 9.01, 10.75], [3.62, 3.92, 10.48], [5.68, 7.73, 11.06], [5.18, 5.11, 10.99], [2.05, 5.11, 10.99], [1.56, 7.73, 11.06], [5.41, 1.36, 12.51], [1.83, 1.36, 12.5], [5.45, 6.37, 12.55], [1.79, 6.37, 12.55], [7.24, 2.58, 12.48], [3.62, 0.04, 12.59], [3.62, 7.31, 12.58], [7.24, 5.46, 12.56], [3.62, 2.96, 12.44], [0.0, 9.95, 12.53], [5.19, 5.12, 14.11], [5.67, 7.68, 14.11], [1.57, 7.68, 14.11], [2.05, 5.12, 14.11], [3.62, 8.96, 14.35], [0.0, 3.84, 14.35], [3.62, 3.84, 14.35], [0.0, 8.96, 14.35], [2.05, 2.56, 14.59], [1.57, 0.0, 14.59], [5.67, 10.24, 14.59], [5.19, 2.56, 14.59], [1.81, 6.4, 16.16], [5.43, 6.4, 16.16], [1.81, 1.28, 16.16], [5.43, 1.28, 16.16], [3.62, 7.68, 16.16], [0.0, 5.12, 16.16], [0.0, 2.22, 16.16], [3.62, 0.34, 16.16], [0.0, 8.02, 16.16], [3.62, 4.78, 16.16], [1.57, 0.0, 17.73], [2.05, 2.56, 17.73], [5.19, 2.56, 17.73], [5.67, 0.0, 17.73], [0.0, 3.84, 17.97], [3.62, 8.96, 17.97], [0.0, 8.96, 17.97], [3.62, 3.84, 17.97], [5.67, 7.68, 18.21], [5.19, 5.12, 18.21], [2.05, 5.12, 18.21], [1.57, 7.68, 18.21], [5.42, 1.34, 19.79], [1.83, 1.36, 19.81], [5.45, 6.38, 19.77], [1.79, 6.38, 19.76], [0.0, 2.58, 19.83], [3.62, 0.05, 19.72], [3.62, 7.31, 19.75], [7.24, 5.46, 19.77], [3.61, 2.95, 19.88], [7.24, 9.93, 19.81], [5.17, 5.1, 21.31], [5.69, 7.71, 21.29], [1.55, 7.72, 21.25], [2.06, 5.11, 21.31], [3.62, 8.86, 21.37], [7.24, 3.9, 21.74], [3.61, 3.9, 21.83], [7.24, 9.01, 21.61], [2.06, 2.6, 22.08], [1.66, 0.01, 21.89], [5.56, 0.01, 21.86], [5.2, 2.62, 22.05], [1.82, 6.46, 23.26], [5.41, 6.47, 23.35], [1.72, 1.18, 23.54], [5.5, 1.22, 23.47], [3.6, 7.94, 23.25], [7.24, 5.31, 23.3], [0.0, 2.19, 23.63], [3.61, 0.87, 24.05], [0.06, 8.08, 23.38], [3.61, 5.09, 23.52], [1.5, 10.03, 25.02], [5.77, 10.13, 24.93], [3.66, 8.95, 25.08], [7.2, 8.67, 25.3], [5.45, 7.55, 25.29], [1.84, 7.44, 25.36], [1.09, 0.4, 39.14], [3.22, 9.59, 38.35], [0.14, 9.98, 36.64], [7.04, 7.18, 36.54], [6.01, 6.46, 34.33], [1.25, 0.54, 34.2], [0.11, 7.41, 32.43], [7.23, 9.91, 32.18], [3.68, 9.89, 30.0], [0.99, 0.44, 29.95], [6.99, 9.47, 28.04], [4.81, 0.41, 27.61], [3.5, 7.23, 39.14], [5.63, 6.17, 38.35], [2.55, 6.57, 36.64], [2.21, 3.77, 36.54], [1.18, 3.05, 34.33], [3.67, 7.37, 34.2], [2.4, 3.94, 32.21], [2.45, 6.47, 32.14], [5.99, 6.61, 30.18], [3.29, 7.12, 29.81], [2.06, 5.9, 26.36], [0.34, 7.07, 28.0], [5.91, 3.81, 39.14], [0.8, 2.76, 38.35], [4.96, 3.16, 36.64], [4.63, 0.36, 36.54], [3.59, 9.88, 34.33], [6.08, 3.95, 34.2], [4.86, 0.52, 32.33], [4.76, 3.04, 32.23], [1.36, 3.24, 29.67], [5.82, 3.79, 30.01], [4.4, 2.89, 28.14], [2.27, 3.58, 27.01]], "relaxed_positions_A": [[5.52, 7.59, 6.94], [1.72, 7.59, 6.94], [3.62, 8.93, 7.25], [7.24, 8.69, 7.14], [1.47, 10.15, 7.28], [5.76, 10.15, 7.28], [1.82, 6.45, 8.95], [5.42, 6.45, 8.95], [1.73, 1.21, 8.81], [5.51, 1.21, 8.81], [3.62, 7.94, 9.04], [7.24, 5.31, 9.0], [7.24, 2.2, 8.73], [3.62, 0.84, 8.29], [7.24, 8.06, 9.01], [3.62, 5.1, 8.79], [1.66, 0.01, 10.44], [2.06, 2.61, 10.25], [5.17, 2.61, 10.25], [5.58, 0.01, 10.43], [7.24, 3.9, 10.56], [3.62, 8.85, 10.95], [0.0, 9.01, 10.75], [3.62, 3.92, 10.48], [5.68, 7.73, 11.06], [5.18, 5.11, 10.99], [2.05, 5.11, 10.99], [1.56, 7.73, 11.06], [5.41, 1.36, 12.51], [1.83, 1.36, 12.5], [5.45, 6.37, 12.55], [1.79, 6.37, 12.55], [7.24, 2.58, 12.48], [3.62, 0.04, 12.59], [3.62, 7.31, 12.58], [7.24, 5.46, 12.56], [3.62, 2.96, 12.44], [0.0, 9.95, 12.53], [5.19, 5.12, 14.11], [5.67, 7.68, 14.11], [1.57, 7.68, 14.11], [2.05, 5.12, 14.11], [3.62, 8.96, 14.35], [0.0, 3.84, 14.35], [3.62, 3.84, 14.35], [0.0, 8.96, 14.35], [2.05, 2.56, 14.59], [1.57, 0.0, 14.59], [5.67, 10.24, 14.59], [5.19, 2.56, 14.59], [1.81, 6.4, 16.16], [5.43, 6.4, 16.16], [1.81, 1.28, 16.16], [5.43, 1.28, 16.16], [3.62, 7.68, 16.16], [0.0, 5.12, 16.16], [0.0, 2.22, 16.16], [3.62, 0.34, 16.16], [0.0, 8.02, 16.16], [3.62, 4.78, 16.16], [1.57, 0.0, 17.73], [2.05, 2.56, 17.73], [5.19, 2.56, 17.73], [5.67, 0.0, 17.73], [0.0, 3.84, 17.97], [3.62, 8.96, 17.97], [0.0, 8.96, 17.97], [3.62, 3.84, 17.97], [5.67, 7.68, 18.21], [5.19, 5.12, 18.21], [2.05, 5.12, 18.21], [1.57, 7.68, 18.21], [5.42, 1.34, 19.76], [1.83, 1.35, 19.78], [5.45, 6.37, 19.76], [1.79, 6.37, 19.75], [0.0, 2.57, 19.81], [3.62, 0.05, 19.69], [3.62, 7.32, 19.73], [7.24, 5.44, 19.74], [3.61, 2.92, 19.87], [7.24, 9.95, 19.79], [5.18, 5.09, 21.29], [5.69, 7.71, 21.27], [1.56, 7.72, 21.24], [2.05, 5.1, 21.3], [3.62, 8.86, 21.33], [7.24, 3.89, 21.72], [3.61, 3.9, 21.8], [7.24, 9.01, 21.58], [2.05, 2.61, 22.07], [1.67, 0.01, 21.85], [5.55, 0.0, 21.82], [5.21, 2.63, 22.02], [1.83, 6.47, 23.21], [5.41, 6.47, 23.29], [1.72, 1.18, 23.5], [5.49, 1.21, 23.43], [3.6, 7.94, 23.19], [7.24, 5.34, 23.22], [-0.01, 2.17, 23.57], [3.62, 0.85, 24.02], [0.07, 8.05, 23.34], [3.62, 5.12, 23.47], [1.5, 10.01, 24.97], [5.77, 10.09, 24.87], [3.67, 8.94, 24.99], [7.2, 8.64, 25.24], [5.42, 7.55, 25.21], [1.88, 7.43, 25.28], [1.07, 0.43, 39.08], [3.2, 9.61, 38.29], [0.12, 10.01, 36.59], [7.02, 7.21, 36.48], [5.99, 6.49, 34.27], [1.24, 0.57, 34.15], [0.1, 7.4, 32.37], [7.2, 9.9, 32.15], [3.66, 9.93, 29.98], [0.98, 0.5, 29.96], [6.99, 9.61, 28.06], [4.77, 0.42, 27.56], [3.48, 7.25, 39.08], [5.61, 6.2, 38.29], [2.53, 6.6, 36.59], [2.2, 3.8, 36.48], [1.16, 3.08, 34.27], [3.65, 7.39, 34.15], [2.42, 3.97, 32.2], [2.44, 6.49, 32.09], [5.96, 6.66, 30.12], [3.25, 7.16, 29.77], [2.05, 5.95, 26.4], [0.32, 7.19, 27.94], [5.9, 3.84, 39.08], [0.79, 2.78, 38.29], [4.95, 3.18, 36.59], [4.61, 0.38, 36.48], [3.58, 9.9, 34.27], [6.06, 3.98, 34.15], [4.86, 0.55, 32.3], [4.76, 3.06, 32.16], [1.37, 3.29, 29.66], [5.82, 3.82, 29.95], [4.43, 2.89, 28.09], [2.3, 3.62, 27.0]], "largest_force_eV_per_A": 0.045}, "notes_on_the_results": {"warnings": ["Lu₂Sn₂O₇'s bare levels, and so the dipole, are those of its partly filled plane, and may be far from a real surface's. So may the line-up, where the crystals hardly bond.", "Cu₂SnTe₃ has few states at its Fermi level, which its faces, strain or doping can therefore move, and it's calculated without spin–orbit coupling.", "The joined cell has rearranged, moving an atom of Cu in Cu₂SnTe₃ by 1.4 Å, and another search could end elsewhere."]}, "run_times": ["structure search with the learned potential PET-MAD and D3 (146 atoms): 471 s on 16 vCPUs (AMD EPYC).", "r²SCAN+rVV10 potentials and edges of a bulk crystal in our DFT code (22 atoms): 13 s on 16 vCPUs (Intel Xeon).", "HSE06 band edges of a bulk crystal in our DFT code (22 atoms): 126 s on 60 vCPUs (AMD EPYC).", "r²SCAN+rVV10 relaxation of a slab in our DFT code, 2 runs (110 to 146 atoms): 240 to 1,612 s each on 16 vCPUs (Intel Xeon).", "r²SCAN+rVV10 single point of a slab in our DFT code, 2 runs (110 to 146 atoms): 581 to 1,907 s each on 60 vCPUs (AMD EPYC, Intel Xeon).", "r²SCAN+rVV10 relaxation of a slab in our DFT code (36 atoms): 23 s on 16 vCPUs (Intel Xeon).", "r²SCAN+rVV10 single point of a slab in our DFT code (36 atoms): 273 s on 16 vCPUs (Intel Xeon)."]}